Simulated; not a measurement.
{"material": "Fd-3m YRh₂(100) on I-42d SiO₂(100)", "family": "metals on semiconductors and insulators", "design": {"substrate": "SiO2 I-42d", "film": "YRh2", "fit": 1}, "method": "One abrupt interface between two stoichiometric slabs in vacuum, at 0 K, with the film strained to the substrate. Indices are on the axes of each space group's standard setting. Each crystal was relaxed beforehand in r²SCAN+rVV10 in VASP. The learned potential PET-MAD ranked its faces and endings, and with D3 chose the arrangement, and but for magnetic metals and some other magnets set the film's thinning and inner displacements and each slab's far face, which DFT holds as they are. r²SCAN+rVV10 in our DFT code (PAW, 480 eV, dipole correction) relaxed up to 6 Å on each side of the interface, and the same atoms of each slab alone, for up to three pairs of endings. The values are those of the pair with the highest work of separation less the cost of its two cuts, which is the potential's less what the bare slabs gain in DFT. That pair's bare substrate is then looked up in a table, made once beforehand, of the slabs that this library's calculations relaxed for the same cut of that face. The lowest in the same cell and on the same k-mesh is taken, unless one on another mesh, or in a smaller cell that tiles this one, is clearly lower. Any with more paired anions is passed over. The table's slab is run as it stands, in this cell and on this k-mesh, and here it's 0.86 J/m² lower than the search's own. So the work of separation, the substrate's bare levels and the dipole are that slab's. The bare film is the search's own, and may not be its lowest. The field that carries the joined cell's band edges to the interface is still fitted with the search's own slab. Band edges are those of the unstrained bulk crystals in HSE06, plus any spin–orbit shift, lined up by the atoms' potentials in each slab's middle, and followed to the interface along any field there.", "check_against_measurements": {"summary": "The barriers were compared with published measurements on 249 pairs, whatever face was measured and with a pair's two barriers related by its measured gap, and were 0.45 eV off for electrons and 0.53 for holes (root mean square), with the largest misses on wide gaps. Their differences between two substrates under one metal beat predicting none, though for electrons only narrowly without the gaps of over 5 eV, but those between two metals on one substrate didn't: they were 0.44 eV off against 0.38, though 70% of those measured at 0.2 eV or more had the right sign. The works were compared with those of 62 pairs, mostly from liquid drops on ceramics or glass and then raised by 28% (the median by which the solid metals' calculated surface energies exceed their liquids' measured surface tensions), and were 0.76 J/m² too high on average, most of all on nitrides, SiC and diamond, and their differences were worse than predicting none (1.04 against 0.54 J/m²). The dipole is unchecked. Where two metals' barriers were calculated to differ by 0.65 eV or more, the measured difference was typically a third of that, so a ranking of metals is the calculation's, and may not hold in real contacts. The 25 electron barriers that were calculated at 0.6 eV or less, with 1.5 eV or more for holes, were 0.5 eV too low on average. About a fifth of the library was added after this comparison: most of its magnets, ordered alloys and semimetals, every crystal of over 24 atoms, and those with Pr, Nd or a noble gas. Eleven electron barriers with those metals, seven of them Cr's, were then 0.77 eV off, or 0.43 without Cr on BN, which was 2.2 eV too low. Three more were stopped unfinished.", "properties": {"electron barrier": {"bar": "missed, with an error in a change of substrate of 0.63 eV, against a bar of 0.40 and 1.31 for predicting no change", "least_change_taken_as_resolved": "0.65 eV"}, "hole barrier": {"bar": "missed, with an error in a change of substrate of 0.80 eV, against a bar of 0.40 and 1.71 for predicting no change", "least_change_taken_as_resolved": "0.8 eV"}}, "failed": {"a barrier's change between two metals on one substrate": "an error of 0.44 eV, against a bar of 0.40 and 0.38 for predicting no change", "work of separation": "an error in a change of 1.04 J/m², against a bar of 0.45 and 0.54 for predicting no change"}}, "known_limit": "Against measurements of liquid metals on crystals with a gap, this method's works of separation did worse than predicting no change. They are those of ideal, clean faces, and can be many times the measured ones, above all on diamond, SiC and nitrides. Our DFT code often warns that a k-mesh, which is shifted off Γ, lacks the crystal's symmetry. For 107 bulk crystals with that warning, the HSE06 gaps were within 0.1 eV of VASP's. Its effect on the slabs is untested.", "warnings": ["Nothing tests how far the two crystals would react in time, or whether this interface could be grown. Other faces, endings or oxygen contents can give very different values."], "caution": "Some of these results are doubtful; see the notes after them.", "substrate": {"formula": "SiO2", "space_group": "I-42d", "lattice_lengths_A": [4.886, 4.886, 7.298], "face": "(100)", "cells_in_the_ending": 1, "outer_planes_before_relaxing": "O, O at 0.7 Å, Si₂ at 1.2 Å, O at 1.7 Å (the cut goes through a plane of O₂, and leaves it partly filled, with O)", "on_the_relaxed_bare_face": "each element's outermost atom lies at a depth of 0.0 Å for O and 1.1 Å for Si", "hse06_gap_eV": 7.83, "r2scan_rvv10_gap_without_spin_orbit_coupling_eV": 6.53, "spin_orbit_coupling_included": false, "bare_ionisation_energy_eV": 9.82, "bare_electron_affinity_eV": 2.0}, "film": {"formula": "YRh2", "space_group": "Fd-3m", "lattice_lengths_A": [7.482, 7.482, 7.482], "face": "(100)", "cells_in_the_ending": 1, "outer_planes_before_relaxing": "Y, Rh₂ at 0.9 Å, Y at 1.9 Å, Rh₂ at 2.8 Å", "on_the_relaxed_bare_face": "each element's outermost atom lies at a depth of 0.0 Å for Y and 0.9 Å for Rh", "note": "The lattice lengths are the unstrained crystal's, and the bare levels the strained film's.", "bare_work_function_eV": 3.13}, "fit": "4 cells of YRh₂(100) on 3 of SiO₂(100), with [001] along [001], in 107.0 Å² and 228 atoms; the film is strained by −2.1% and −2.5% in the plane and +2.9% along its normal", "values": {"electron_barrier_eV": 1.94, "hole_barrier_eV": 5.88, "work_of_separation_J_per_m2": 1.89, "shortest_distance_across_A": 2.17, "interface_dipole_eV": -0.81}, "standard_errors": {}, "definitions": {"electron_barrier_eV": "The substrate's conduction edge less the Fermi level.", "hole_barrier_eV": "The Fermi level less the substrate's valence edge.", "work_of_separation_J_per_m2": "The energy to part the interface into two relaxed slabs, with the film still strained.", "shortest_distance_across_A": "The shortest distance between an atom of the substrate and one of the film.", "interface_dipole_eV": "How far joining raises the film's levels against the substrate's, from where a common vacuum level puts them."}, "search": ["the learned potential PET-MAD, with D3's dispersion, relaxed 64 placings of 3 pairs of endings, and has a work of separation of 2.74 J/m² for this one, against its own bare slabs", "SiO₂ ends, before relaxing and in one cell of its face, in O, O at 0.7 Å, Si₂ at 1.2 Å, O at 1.7 Å (the cut goes through a plane of O₂, and leaves it partly filled, with O)", "YRh₂ ends, before relaxing and in one cell of its face, in Y, Rh₂ at 0.9 Å, Y at 1.9 Å, Rh₂ at 2.8 Å"], "other_endings": ["with YRh₂ ending in Rh, Y at 0.9 Å, Rh₂ at 1.9 Å, Y at 2.8 Å (the cut goes through a plane of Rh₂, and leaves it partly filled, with Rh), the search's own cells rank 0.56 J/m² behind in the same DFT, and that pair was taken no further", "with YRh₂ ending in Rh₂, Y at 0.9 Å, Rh₂ at 1.9 Å, Y at 2.8 Å, the search's own cells rank 0.56 J/m² behind in the same DFT, and that pair was taken no further"], "bonding": "shortest distance across 2.17 Å (Y–O, the film's atom first); contacts within 1.17 times their covalent radii and 0.7 Å of both atoms' shortest: Y–O 13.1 per nm² at 2.17–2.78 Å, Rh–Si 4.7 per nm² at 2.27–2.88 Å, Y–Si 0.9 per nm² at 2.90 Å", "structure": {"cell_A": [[0.0, 7.298, 0.0], [-14.657, 0.0, 0.0], [0.0, 0.0, 46.08]], "symbols": "O O Si Si O O O O Si Si O O O O Si Si O O O O Si Si O O O O Si Si O O O O Si Si O O O O Si Si O O O O Si Si O O O O Si Si O O O O Si Si O O O O Si Si O O O O Si Si O O O O Si Si O O O O Si Si O O O O Si Si O O O O Si Si O O O O Si Si O O O O Si Si O O O O Si Si O O O O Si Si O O O O Si Si O O O O Si Si O O O O Si Si O O O O Si Si O O Rh Rh Y Rh Rh Y Rh Rh Y Rh Rh Y Rh Rh Y Rh Rh Y Rh Rh Y Rh Rh Y Rh Rh Y Rh Rh Y Rh Rh Y Rh Rh Y Rh Rh Y Rh Rh Y Rh Rh Y Rh Rh Y Rh Rh Y Rh Rh Y Rh Rh Y Rh Rh Y Rh Rh Y Rh Rh Y Rh Rh Y Rh Rh Y Rh Rh Y Rh Rh Y Rh Rh Y Rh Rh Y", "substrate_atoms": 144, "positions_from_the_learned_potential_A": [[-5.68, 0.76, 7.05], [-8.7, 2.74, 7.72], [-9.94, 1.63, 8.11], [-7.6, 3.28, 8.69], [-6.15, 2.75, 8.84], [-7.91, 4.59, 9.51], [-9.23, 1.02, 9.49], [-6.03, 6.36, 10.16], [-7.28, 5.53, 10.72], [-4.84, 0.05, 10.67], [-8.48, 6.47, 11.21], [-5.41, 0.91, 11.91], [-6.8, 4.55, 11.91], [-8.55, 2.74, 12.61], [-4.89, 1.82, 13.14], [-7.33, 3.65, 13.14], [-6.11, 2.74, 13.67], [-7.86, 4.56, 14.36], [-9.24, 0.91, 14.36], [-6.11, 6.39, 15.05], [-7.33, 5.47, 15.58], [-9.77, 0.0, 15.58], [-8.55, 6.39, 16.11], [-5.41, 0.91, 16.8], [-6.8, 4.56, 16.8], [-8.55, 2.74, 17.5], [-4.89, 1.82, 18.02], [-7.33, 3.65, 18.02], [-6.11, 2.74, 18.55], [-7.86, 4.56, 19.25], [-9.24, 0.91, 19.25], [-6.11, 6.39, 19.94], [-7.33, 5.47, 20.47], [-9.77, 0.0, 20.47], [-8.53, 6.42, 20.97], [-5.33, 0.88, 21.73], [-6.96, 4.55, 21.8], [-8.83, 2.86, 22.79], [-4.96, 1.91, 22.88], [-7.46, 3.67, 23.06], [-6.32, 2.57, 23.45], [-7.56, 4.36, 24.54], [-9.78, 0.98, 24.48], [-5.41, 6.42, 25.02], [-6.92, 5.78, 25.43], [-9.19, 6.71, 24.83], [-7.71, 6.77, 24.21], [-6.01, 4.44, 26.37], [-0.8, 0.76, 7.05], [-3.82, 2.74, 7.72], [-5.05, 1.63, 8.11], [-2.72, 3.28, 8.69], [-1.26, 2.75, 8.84], [-3.02, 4.59, 9.51], [-4.34, 1.02, 9.49], [-1.14, 6.36, 10.16], [-2.4, 5.53, 10.72], [-14.62, 0.05, 10.67], [-3.59, 6.47, 11.21], [-0.53, 0.91, 11.91], [-1.92, 4.55, 11.91], [-3.66, 2.74, 12.61], [-0.0, 1.82, 13.14], [-2.44, 3.65, 13.14], [-1.22, 2.74, 13.67], [-2.97, 4.56, 14.36], [-4.36, 0.91, 14.36], [-1.22, 6.39, 15.05], [-2.44, 5.47, 15.58], [-4.89, 0.0, 15.58], [-3.66, 6.39, 16.11], [-0.53, 0.91, 16.8], [-1.92, 4.56, 16.8], [-3.66, 2.74, 17.5], [-0.0, 1.82, 18.02], [-2.44, 3.65, 18.02], [-1.22, 2.74, 18.55], [-2.97, 4.56, 19.25], [-4.36, 0.91, 19.25], [-1.22, 6.39, 19.94], [-2.44, 5.47, 20.47], [-4.89, 0.0, 20.47], [-3.68, 6.34, 21.02], [-0.52, 0.83, 21.79], [-1.81, 4.49, 21.55], [-4.04, 3.14, 22.31], [-0.28, 1.95, 22.92], [-2.63, 3.78, 22.71], [-1.67, 2.67, 23.36], [-2.99, 4.95, 23.8], [-4.2, 1.35, 24.21], [-0.7, 6.49, 24.32], [-1.99, 5.74, 24.89], [-4.5, 0.36, 25.58], [-2.96, 6.82, 25.66], [-1.66, 4.44, 25.76], [-10.57, 0.76, 7.05], [-13.59, 2.74, 7.72], [-0.17, 1.63, 8.11], [-12.49, 3.28, 8.69], [-11.03, 2.75, 8.84], [-12.79, 4.59, 9.51], [-14.11, 1.02, 9.49], [-10.91, 6.36, 10.16], [-12.17, 5.53, 10.72], [-9.73, 0.05, 10.67], [-13.37, 6.47, 11.21], [-10.3, 0.91, 11.91], [-11.69, 4.55, 11.91], [-13.44, 2.74, 12.61], [-9.77, 1.82, 13.14], [-12.21, 3.65, 13.14], [-10.99, 2.74, 13.67], [-12.74, 4.56, 14.36], [-14.13, 0.91, 14.36], [-10.99, 6.39, 15.05], [-12.21, 5.47, 15.58], [0.0, 0.0, 15.58], [-13.44, 6.39, 16.11], [-10.3, 0.91, 16.8], [-11.69, 4.56, 16.8], [-13.44, 2.74, 17.5], [-9.77, 1.82, 18.02], [-12.21, 3.65, 18.02], [-10.99, 2.74, 18.55], [-12.74, 4.56, 19.25], [-14.13, 0.91, 19.25], [-10.99, 6.39, 19.94], [-12.21, 5.47, 20.47], [0.0, 0.0, 20.47], [-13.43, 6.39, 21.01], [-10.22, 0.83, 21.77], [-11.75, 4.53, 21.69], [-13.84, 2.95, 22.3], [-10.01, 1.78, 23.04], [-12.46, 3.6, 22.8], [-11.44, 2.48, 23.33], [-12.79, 4.47, 24.12], [-14.41, 1.6, 24.44], [-10.41, 5.79, 24.08], [-11.89, 5.62, 24.75], [-14.25, 0.1, 25.24], [-12.73, 7.03, 24.54], [-11.74, 5.58, 26.34], [-0.99, 2.01, 39.03], [-13.8, 3.85, 39.02], [-0.07, 6.58, 38.43], [-13.79, 2.0, 37.23], [-1.0, 3.85, 37.23], [-1.9, 1.11, 36.35], [-11.96, 2.03, 35.35], [-13.82, 0.18, 35.35], [-0.07, 2.93, 34.41], [-2.81, 2.02, 33.42], [-0.98, 0.19, 33.42], [-12.89, 1.11, 32.45], [-0.99, 2.04, 31.59], [-13.79, 3.86, 31.56], [-0.16, 6.67, 30.45], [-13.98, 1.98, 29.64], [-0.85, 3.93, 29.71], [-2.38, 0.45, 27.87], [-12.13, 2.48, 27.9], [-14.05, 0.44, 27.54], [-0.14, 2.91, 26.56], [-8.32, 2.01, 39.03], [-6.47, 3.85, 39.02], [-7.4, 6.58, 38.43], [-6.46, 2.0, 37.23], [-8.33, 3.85, 37.23], [-9.23, 1.11, 36.35], [-4.63, 2.03, 35.35], [-6.49, 0.18, 35.35], [-7.4, 2.93, 34.41], [-10.14, 2.02, 33.42], [-8.31, 0.19, 33.42], [-5.56, 1.11, 32.45], [-8.32, 2.08, 31.49], [-6.41, 3.81, 31.46], [-7.38, 6.53, 30.59], [-6.44, 2.05, 29.47], [-8.25, 3.91, 29.55], [-9.23, 1.15, 28.86], [-4.81, 1.71, 27.45], [-6.8, 0.03, 27.78], [-7.49, 2.8, 26.49], [-4.65, 5.66, 39.03], [-2.81, 0.2, 39.02], [-3.73, 2.93, 38.43], [-2.8, 5.65, 37.23], [-4.66, 0.21, 37.23], [-5.56, 4.75, 36.35], [-0.97, 5.68, 35.35], [-2.83, 3.83, 35.35], [-3.73, 6.58, 34.41], [-6.48, 5.67, 33.42], [-4.65, 3.84, 33.42], [-1.9, 4.75, 32.45], [-4.62, 5.62, 31.51], [-2.82, 0.16, 31.47], [-3.62, 2.72, 30.46], [-2.83, 5.54, 29.61], [-4.77, 0.08, 29.6], [-5.51, 4.72, 28.58], [-0.82, 5.45, 27.68], [-2.79, 3.44, 27.97], [-4.1, 3.57, 25.63], [-11.98, 5.66, 39.03], [-10.13, 0.2, 39.02], [-11.06, 2.93, 38.43], [-10.13, 5.65, 37.23], [-11.99, 0.21, 37.23], [-12.89, 4.75, 36.35], [-8.3, 5.68, 35.35], [-10.16, 3.83, 35.35], [-11.06, 6.58, 34.41], [-13.81, 5.67, 33.42], [-11.98, 3.84, 33.42], [-9.23, 4.75, 32.45], [-12.02, 5.73, 31.41], [-10.15, 0.21, 31.48], [-11.17, 3.08, 30.55], [-10.09, 5.7, 29.55], [-12.0, 0.34, 29.51], [-12.69, 5.19, 28.3], [-8.79, 6.02, 26.99], [-9.95, 3.74, 27.65], [-11.34, 0.62, 26.35]], "relaxed_positions_A": [[-5.68, 0.76, 7.05], [-8.7, 2.74, 7.72], [-9.94, 1.63, 8.11], [-7.6, 3.28, 8.69], [-6.15, 2.75, 8.84], [-7.91, 4.59, 9.51], [-9.23, 1.02, 9.49], [-6.03, 6.36, 10.16], [-7.28, 5.53, 10.72], [-4.84, 0.05, 10.67], [-8.48, 6.47, 11.21], [-5.41, 0.91, 11.91], [-6.8, 4.55, 11.91], [-8.55, 2.74, 12.61], [-4.89, 1.82, 13.14], [-7.33, 3.65, 13.14], [-6.11, 2.74, 13.67], [-7.86, 4.56, 14.36], [-9.24, 0.91, 14.36], [-6.11, 6.39, 15.05], [-7.33, 5.47, 15.58], [-9.77, 0.0, 15.58], [-8.55, 6.39, 16.11], [-5.41, 0.91, 16.8], [-6.8, 4.56, 16.8], [-8.55, 2.74, 17.5], [-4.89, 1.82, 18.02], [-7.33, 3.65, 18.02], [-6.11, 2.74, 18.55], [-7.86, 4.56, 19.25], [-9.24, 0.91, 19.25], [-6.11, 6.39, 19.94], [-7.33, 5.47, 20.47], [-9.77, 0.0, 20.47], [-8.55, 6.39, 20.95], [-5.34, 0.87, 21.71], [-6.95, 4.55, 21.77], [-8.91, 3.01, 22.68], [-5.01, 1.9, 22.88], [-7.47, 3.68, 23.04], [-6.43, 2.47, 23.35], [-7.5, 4.32, 24.52], [-9.65, 1.09, 24.4], [-5.42, 6.42, 25.03], [-6.92, 5.75, 25.43], [-9.15, 6.77, 24.81], [-7.69, 6.7, 24.13], [-6.01, 4.47, 26.4], [-0.8, 0.76, 7.05], [-3.82, 2.74, 7.72], [-5.05, 1.63, 8.11], [-2.72, 3.28, 8.69], [-1.26, 2.75, 8.84], [-3.02, 4.59, 9.51], [-4.34, 1.02, 9.49], [-1.14, 6.36, 10.16], [-2.4, 5.53, 10.72], [-14.62, 0.05, 10.67], [-3.59, 6.47, 11.21], [-0.53, 0.91, 11.91], [-1.92, 4.55, 11.91], [-3.66, 2.74, 12.61], [0.0, 1.82, 13.14], [-2.44, 3.65, 13.14], [-1.22, 2.74, 13.67], [-2.97, 4.56, 14.36], [-4.36, 0.91, 14.36], [-1.22, 6.39, 15.05], [-2.44, 5.47, 15.58], [-4.89, 0.0, 15.58], [-3.66, 6.39, 16.11], [-0.53, 0.91, 16.8], [-1.92, 4.56, 16.8], [-3.66, 2.74, 17.5], [0.0, 1.82, 18.02], [-2.44, 3.65, 18.02], [-1.22, 2.74, 18.55], [-2.97, 4.56, 19.25], [-4.36, 0.91, 19.25], [-1.22, 6.39, 19.94], [-2.44, 5.47, 20.47], [-4.89, 0.0, 20.47], [-3.67, 6.37, 20.99], [-0.5, 0.86, 21.77], [-1.85, 4.48, 21.55], [-4.12, 3.16, 22.32], [-0.32, 1.98, 22.93], [-2.7, 3.82, 22.73], [-1.76, 2.64, 23.25], [-3.03, 5.04, 23.76], [-4.22, 1.34, 24.18], [-0.69, 6.45, 24.41], [-2.02, 5.71, 24.93], [-4.5, 0.36, 25.58], [-2.98, 6.8, 25.72], [-1.76, 4.3, 25.67], [-10.57, 0.76, 7.05], [-13.59, 2.74, 7.72], [-0.17, 1.63, 8.11], [-12.49, 3.28, 8.69], [-11.03, 2.75, 8.84], [-12.79, 4.59, 9.51], [-14.11, 1.02, 9.49], [-10.91, 6.36, 10.16], [-12.17, 5.53, 10.72], [-9.73, 0.05, 10.67], [-13.37, 6.47, 11.21], [-10.3, 0.91, 11.91], [-11.69, 4.55, 11.91], [-13.44, 2.74, 12.61], [-9.77, 1.82, 13.14], [-12.21, 3.65, 13.14], [-10.99, 2.74, 13.67], [-12.74, 4.56, 14.36], [-14.13, 0.91, 14.36], [-10.99, 6.39, 15.05], [-12.21, 5.47, 15.58], [0.0, 0.0, 15.58], [-13.44, 6.39, 16.11], [-10.3, 0.91, 16.8], [-11.69, 4.56, 16.8], [-13.44, 2.74, 17.5], [-9.77, 1.82, 18.02], [-12.21, 3.65, 18.02], [-10.99, 2.74, 18.55], [-12.74, 4.56, 19.25], [-14.13, 0.91, 19.25], [-10.99, 6.39, 19.94], [-12.21, 5.47, 20.47], [0.0, 0.0, 20.47], [-13.43, 6.39, 20.98], [-10.21, 0.91, 21.72], [-11.77, 4.5, 21.68], [-13.88, 3.03, 22.35], [-10.0, 1.86, 23.0], [-12.47, 3.63, 22.85], [-11.46, 2.47, 23.33], [-12.72, 4.51, 24.18], [-14.53, 1.6, 24.44], [-10.41, 5.96, 24.02], [-11.87, 5.77, 24.72], [-14.29, 0.13, 25.28], [-12.79, 7.11, 24.46], [-11.65, 5.85, 26.3], [-0.99, 2.0, 39.08], [-13.8, 3.84, 39.07], [-0.07, 6.57, 38.47], [-13.8, 1.99, 37.28], [-1.0, 3.84, 37.27], [-1.9, 1.09, 36.4], [-11.96, 2.02, 35.4], [-13.83, 0.17, 35.4], [-0.07, 2.92, 34.46], [-2.82, 2.01, 33.46], [-0.99, 0.18, 33.46], [-12.9, 1.09, 32.5], [-0.99, 1.99, 31.61], [-13.82, 3.85, 31.6], [-0.1, 6.62, 30.46], [-13.9, 2.01, 29.74], [-0.93, 3.87, 29.79], [-2.43, 0.46, 27.94], [-12.1, 2.47, 27.98], [-14.0, 0.52, 27.51], [-0.26, 3.04, 26.79], [-8.32, 2.0, 39.08], [-6.47, 3.84, 39.07], [-7.4, 6.57, 38.47], [-6.47, 1.99, 37.28], [-8.33, 3.84, 37.27], [-9.23, 1.09, 36.4], [-4.64, 2.02, 35.4], [-6.5, 0.17, 35.4], [-7.4, 2.92, 34.46], [-10.15, 2.01, 33.46], [-8.32, 0.18, 33.46], [-5.57, 1.09, 32.5], [-8.34, 2.07, 31.53], [-6.42, 3.81, 31.53], [-7.4, 6.54, 30.64], [-6.46, 2.02, 29.58], [-8.25, 3.89, 29.63], [-9.27, 1.12, 28.83], [-4.92, 1.59, 27.45], [-6.9, -0.01, 27.87], [-7.52, 2.8, 26.49], [-4.66, 5.65, 39.08], [-2.81, 0.19, 39.07], [-3.74, 2.92, 38.47], [-2.8, 5.64, 37.28], [-4.67, 0.19, 37.27], [-5.57, 4.74, 36.4], [-0.97, 5.67, 35.4], [-2.83, 3.82, 35.4], [-3.74, 6.57, 34.46], [-6.48, 5.66, 33.46], [-4.65, 3.83, 33.46], [-1.9, 4.74, 32.5], [-4.64, 5.62, 31.58], [-2.83, 0.16, 31.52], [-3.67, 2.73, 30.51], [-2.84, 5.55, 29.67], [-4.79, 0.07, 29.67], [-5.54, 4.76, 28.59], [-0.72, 5.61, 27.91], [-2.89, 3.43, 28.06], [-4.05, 3.54, 25.72], [-11.98, 5.65, 39.08], [-10.14, 0.19, 39.07], [-11.06, 2.92, 38.47], [-10.13, 5.64, 37.28], [-12.0, 0.19, 37.27], [-12.9, 4.74, 36.4], [-8.3, 5.67, 35.4], [-10.16, 3.82, 35.4], [-11.06, 6.57, 34.46], [-13.81, 5.66, 33.46], [-11.98, 3.83, 33.46], [-9.23, 4.74, 32.5], [-12.0, 5.69, 31.47], [-10.16, 0.21, 31.54], [-11.16, 3.07, 30.59], [-10.06, 5.67, 29.59], [-12.0, 0.32, 29.6], [-12.54, 5.26, 28.2], [-8.87, 6.04, 26.94], [-9.86, 3.68, 27.65], [-11.39, 0.95, 26.14]], "largest_force_eV_per_A": 0.065}, "notes_on_the_results": {"warnings": ["Alone, the slab of SiO₂ has states deep in its gap, as a face that isn't fully reconstructed does. Its bare levels, the dipole and the work may therefore be far from a real surface's, and so may the line-up where the crystals hardly bond.", "The joined cell has rearranged, moving an atom of O in SiO₂ by 2.0 Å and an atom of Y in YRh₂ by 3.2 Å, and another search could end elsewhere.", "The crystals have begun to react or mix, and the values include that. These atoms have lost at least half of their shortest bonds to their own crystal, and are bonded to the other: 1 Y of YRh₂ (from Rh to O).", "Alone, the slab of SiO₂ has rearranged, moving an atom of O by 2.2 Å. Its bare levels are that slab's, and the work is measured against it.", "The method joins the film to the table's slab again only where under 0.5 J/m² of work is left, so this joined cell is the search's own, and may not be the lowest. A lower one would have a higher work, and could have another line-up and dipole.", "The comparison with measurements had each search's own bare slabs and joined cell, so it doesn't test a work that is found this way."]}, "run_times": ["structure search with the learned potential PET-MAD and D3 (228 atoms): 816 s on 16 vCPUs (Intel Xeon).", "r²SCAN+rVV10 potentials and edges of a bulk crystal in our DFT code (6 atoms): 6 s on 16 vCPUs (AMD EPYC).", "HSE06 band edges of a bulk crystal in our DFT code (6 atoms): 8 s on 16 vCPUs (AMD EPYC).", "r²SCAN+rVV10 relaxation of a slab in our DFT code, 7 runs (84 to 228 atoms): 87 to 712 s each on 16 vCPUs (AMD EPYC, Intel Xeon).", "r²SCAN+rVV10 single point of a slab in our DFT code, 3 runs (228 atoms): 292 to 492 s each on 60 vCPUs (Intel Xeon).", "r²SCAN+rVV10 single point of a slab in our DFT code, 4 runs (84 to 144 atoms): 41 to 145 s each on 16 vCPUs (AMD EPYC, Intel Xeon).", "r²SCAN+rVV10 single point of the table's slab in our DFT code (144 atoms): 239 s on 16 vCPUs (Intel Xeon).", "HSE06 band edges of SiO₂, at listed points and over the zone, in our DFT code (6 atoms): 9 s on 16 vCPUs (AMD EPYC)."]}